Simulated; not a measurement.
{"formula": "CaIrAl2", "space_group": "Pnma", "property": "plasma frequency and Fermi velocity", "method": {"name": "r²SCAN", "program": "The DFT code and BoltzTraP2 26.3.1", "known_error": "In our tests on 28 metals, its plasma frequencies missed the measured ones by 13% in the median and were mostly too high, most of all in the magnets Fe and FeSn, at 1.7 and 2.6 times the measured."}, "notes": ["BoltzTraP2 interpolated the bands from 5760 irreducible k-points. The sums over the Fermi surface are at 300 K, without spin–orbit coupling. The plasma frequency is Drude's, unscreened. All electrons are taken to have one mean free path λ, which isn't calculated. Correlations that make electrons heavier are left out."], "caution": "The crystal's structure or ground state is in some doubt; see the notes after the results.", "structure": {"cell": {"a": 7.592, "b": 6.881, "c": 5.815}, "sites": [["Ca", "4c", 0.0375, 0.25, 0.1047], ["Ir", "4c", 0.3657, 0.25, 0.8555], ["Al", "8d", 0.1555, 0.0562, 0.596]], "relaxed_in": "r²SCAN", "starting_structure": "a guess, made by putting other elements into another crystal's structure, and relaxing or resizing it with learned potentials"}, "values": {"plasma_frequency_eV": 1.65, "rms_fermi_velocity_1e5_m_per_s": 3.07, "resistivity_times_mean_free_path_1e-16_ohm_m2": 61.8, "lowest_plasma_frequency_eV": 1.21, "highest_plasma_frequency_eV": 2.02, "resistivity_times_mean_free_path_along_best_axis_1e-16_ohm_m2": 44.6, "resistivity_times_mean_free_path_along_worst_axis_1e-16_ohm_m2": 93.4}, "ground_state": {"method": "r²SCAN", "program": "dft", "energy_above_hull_meV_per_atom": 0, "magnetic_order": "none"}, "notes_on_the_results": {"notes": ["The plasma frequency is 2.02 eV along a, 1.62 along b and 1.21 along c, with a root mean square of 1.65. On their own k-mesh, these sums have 0.21 states per eV and atom at the Fermi level.", "The resistivity times λ is 44.6 × 10⁻¹⁶ Ω m² along a, 64.7 along b and 93.4 along c, with a harmonic mean of 61.8.", "The remaining notes are on the crystal's structure and ground state.", "Learned potentials relaxed some other structures of this formula and put them higher, and DFT didn't calculate them, so one may still be lower."]}, "run_times": {"this_property": ["r²SCAN single point with band energies, 16 runs (16 atoms, 160 k-points): from 12 s (bands at 54 k-points) to 47 s (bands at 1,152 k-points) on 16 vCPUs (AMD EPYC), summing to 8.0 min.", "BoltzTraP2, band interpolation and Boltzmann transport, 5 runs (16 atoms, 6 bands): from 2 s (54 irreducible k-points) to 20 s (2,070 irreducible k-points) on 4 vCPUs (AMD EPYC), summing to 32 s.", "BoltzTraP2, band interpolation and Boltzmann transport (16 atoms, 6 bands, 5,760 irreducible k-points): 2.2 min on 32 vCPUs (AMD EPYC).", "Together these used 3.4 vCPU-hours."]}}